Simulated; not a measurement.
{"formula": "AgCrF7", "space_group": "Pnma", "property": "pair of antisites", "of": {"defect": "Ag and Cr on each other's sites", "charge": 0}, "method": {"name": "r²SCAN supercell, relaxed in a fixed cell", "program": "dft", "known_error": "It wasn't checked against measurement; in our tests larger cells changed it by up to 0.52 eV, and may change it by more where the two atoms aren't neighbours or leave their sites."}, "notes": ["Only the neutral defect was calculated, though in a crystal with a gap a charged one may cost less.", "The remaining notes are on the crystal's structure and ground state.", "r²SCAN can choose the wrong magnetic order, or give one to a crystal that really has none."], "caution": "The crystal's structure or ground state is in some doubt; see the notes after the results.", "values": {"energy_to_exchange_two_nearby_atoms_eV": null}, "structure": {"cell": {"a": 7.7, "b": 6.898, "c": 9.876}, "sites": [["Ag", "4c", 0.1489, 0.25, 0.2419], ["Cr", "4c", 0.3062, 0.25, 0.5624], ["F", "4c", 0.1066, 0.25, 0.6357], ["F", "4c", 0.4019, 0.25, 0.1865], ["F", "4c", 0.5144, 0.25, 0.4898], ["F", "8d", 0.1199, 0.5667, 0.1784], ["F", "8d", 0.2418, 0.0711, 0.4425]], "relaxed_in": "r²SCAN", "starting_structure": "a guess, made by putting other elements into another crystal's structure, and relaxing or resizing it with learned potentials"}, "ground_state": {"method": "r²SCAN", "program": "dft", "energy_above_hull_meV_per_atom": 10, "magnetic_order": "antiferromagnetic"}, "notes_on_the_results": {"notes": ["Its energy isn't settled. Of the 18 atoms over 5.1 Å away, it moves 3 by more than the 0.5 Å that is allowed. The largest such move is F's 0.78 Å, so the supercell may be too small for it, or the crystal unstable. In a supercell of 72 atoms that repeats every 10.3 Å, the calculation gave 1.47 eV for the exchange of Ag–Cr (3.89 Å). The cell's net moment changed by 1.06 μB. A lone swap's energy in this crystal may be very different, so nothing here counts as a value. A learned potential (PET-OMat) finds the crystal itself ready to distort, which may be its own error, so DFT started from the undistorted crystal. Other minima weren't looked for, and one may be lower.", "The remaining notes are on the crystal's structure and ground state.", "Without a U, the gap in r²SCAN of a compound with moments on an open d shell can be several times too narrow."]}, "run_times": {"this_property": ["The learned potential PET-OMat, relaxations of a supercell with an antisite pair (72 atoms, 2 defect positions): 1.7 min on 16 vCPUs (AMD EPYC).", "r²SCAN relaxation in a fixed cell, 5 runs (72 atoms, 16 k-points, spin-polarised): from 3.5 min (10 steps) to 11 min (23 steps) on 16 vCPUs (AMD EPYC), summing to 29 min.", "r²SCAN single point, 12 runs (spin-polarised): from 30 s (36 atoms, 32 k-points) to 5.0 min (72 atoms, 45 k-points) on 16 vCPUs (AMD EPYC), summing to 26 min.", "Together these used 15 vCPU-hours.", "Its runs, timed or not, include those on the perfect crystal."]}}